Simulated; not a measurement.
{"formula": "FrCuF5", "space_group": "Immm", "property": "effective masses", "method": {"name": "r²SCAN without spin–orbit coupling or phonons, as the bare bands' conductivity masses, averaged over each edge's carriers at 300 K", "program": "The DFT code and BoltzTraP2 26.3.1", "known_error": "We have no test on magnets, whose masses depend strongly on the functional."}, "notes": ["A carrier's mass is the harmonic mean over directions.", "The distance to the next band is the least at one k-point, among the states within 0.1 eV of the edge.", "The masses are averaged over magnetic domains.", "The moments are held in their order, which a real crystal may have lost at 300 K. Another order, even of nearly the same energy, can halve or double a heavy mass.", "The remaining notes are on the crystal's structure and ground state.", "Nearly all the compounds of Fr from which the hull is built are copies of like elements' compounds, so a missing competing phase is likelier than usual.", "r²SCAN can choose the wrong magnetic order, or give one to a crystal that really has none."], "caution": "Some of these results are doubtful; see the notes after them.", "values": {"electron_mass_mₑ": 0.81, "electron_masses_by_direction_mₑ": {"along a": 0.28, "along c": 17, "along b": 25}, "electron_density_of_states_mass_mₑ": 3.6, "effective_density_of_conduction_states_at_300_K_per_cm3": 1.7e+20, "distance_to_the_next_conduction_band_of_its_spin_eV": 0.42, "hole_mass_mₑ": 0.59, "hole_masses_by_direction_mₑ": {"along a": 0.2, "along c": 14, "along b": 24}, "hole_density_of_states_mass_mₑ": 3.2, "effective_density_of_valence_states_at_300_K_per_cm3": 1.5e+20, "distance_to_the_next_valence_band_of_its_spin_eV": 0.27}, "structure": {"cell": {"a": 3.929, "b": 7.058, "c": 8.531}, "sites": [["Fr", "2a", 0, 0, 0], ["Cu", "2c", 0.5, 0.5, 0], ["F", "2d", 0.5, 0, 0.5], ["F", "8l", 0, 0.1772, 0.355]], "relaxed_in": "r²SCAN", "starting_structure": "a guess, made by putting other elements into another crystal's structure, with its cell estimated from like compounds, by learned potentials and a fit to DFT's volumes"}, "ground_state": {"method": "r²SCAN", "program": "dft", "energy_above_hull_meV_per_atom": 4, "magnetic_order": "antiferromagnetic"}, "notes_on_the_results": {"notes": ["The gap of these bands, 0.69 eV, is well under HSE06's, 2.50, but HSE06 can overstate the gaps of such compounds, so either may be the nearer.", "The magnetic cell is twice as large as the crystal's primitive cell. That folds the bands, so the next band can be the same one, brought from another wavevector.", "The remaining notes are on the crystal's structure and ground state.", "Without a U, the gap in r²SCAN of a compound with moments on an open d shell can be several times too narrow."]}, "run_times": {"this_property": ["r²SCAN single point with band energies, 6 runs (14 atoms, 432 k-points, spin-polarised): from 65 s (bands at 263 k-points) to 1.8 min (bands at 320 k-points) on 16 vCPUs, summing to 9.2 min.", "BoltzTraP2, band interpolation and Boltzmann transport (14 atoms, 14 bands, 611 irreducible k-points): 36 s on 4 vCPUs (AMD EPYC).", "Together these used 2.5 vCPU-hours."]}}